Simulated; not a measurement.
{"material": "amorphous Si₇₄Al₂₆ oxide", "family": "silicate, aluminate and oxynitride glasses", "design": {"Al": 26, "Mg": 0, "Sr": 0, "La": 0, "Y": 0, "Sc": 0, "Ta": 0, "Ti": 0, "nitrogen": 0}, "nominal_atomic_percent": {"Si": 25.78, "Al": 9.06, "O": 65.16}, "method": "One small cell of this glass, which a learned potential quenched from the melt. r²SCAN in the DFT code relaxed the atoms without spin, in a cell whose volume the potential had set, and HSE06 was run on the result. A gap lies between a cell's highest filled and lowest empty levels at Γ, so tail and defect states count. The formation energy is from the elements' crystals and O₂ and N₂ molecules, with no correction. The quench is many orders of magnitude faster than any real melt's, and the glass has no hydrogen or pores, so a deposited film may be denser or lighter. This composition may crystallise or unmix when it is really melted.", "check_against_measurements": "None of these values has been checked against measurements.", "atoms_in_the_cell": {"Al": 8, "O": 54, "Si": 21}, "shows_crystalline_order": false, "formation_energy_ev_per_atom": -2.94, "r2scan_gap_ev": 4.975, "hse06_gap_ev": 6.083, "relaxation": {"converged": true, "steps": 6, "energy_change_ev": -0.082, "largest_force_left_ev_per_angstrom": 0.017}, "structure_from_the_learned_potential": {"cubic_cell_side_angstrom": 10.628, "positions_angstrom": {"Al": [[0.447, 9.73, 9.516], [10.046, 7.533, 8.343], [2.355, 3.43, 9.686], [3.592, 6.305, 7.851], [9.799, 8.385, 0.891], [4.511, 1.77, 7.731], [8.806, 0.424, 9.908], [1.735, 8.913, 6.607]], "O": [[3.297, 2.672, 6.817], [7.102, 5.8, 5.149], [0.462, 8.968, 7.841], [4.726, 4.435, 4.779], [3.388, 1.963, 9.35], [9.098, 3.873, 4.418], [1.853, 10.469, 10.12], [8.277, 1.794, 0.056], [4.539, 2.251, 3.284], [5.831, 8.528, 0.039], [0.03, 8.156, 2.385], [4.684, 4.673, 2.198], [2.802, 4.693, 8.413], [1.452, 4.561, 6.061], [10.423, 6.28, 7.208], [6.251, 6.177, 0.824], [3.579, 1.009, 1.123], [10.239, 0.795, 8.861], [4.323, 10.188, 9.56], [6.723, 3.805, 6.465], [7.469, 9.392, 6.416], [6.132, 2.175, 8.235], [6.999, 10.228, 4.054], [10.627, 3.419, 2.23], [6.183, 1.057, 1.576], [8.301, 2.188, 2.625], [1.0, 3.055, 8.323], [6.594, 3.51, 0.837], [9.4, 10.331, 5.138], [9.838, 10.012, 0.214], [2.245, 6.995, 6.813], [3.883, 7.38, 9.193], [6.029, 8.108, 2.696], [0.231, 1.602, 6.426], [1.316, 10.072, 5.359], [7.282, 4.872, 2.826], [3.316, 9.209, 7.151], [5.112, 8.792, 5.194], [7.658, 10.246, 8.929], [10.614, 7.855, 9.996], [7.579, 1.39, 6.012], [8.169, 7.945, 1.115], [1.953, 3.956, 0.596], [8.843, 2.756, 7.802], [9.236, 6.368, 3.684], [2.476, 3.865, 3.247], [4.986, 5.843, 6.929], [4.957, 0.46, 6.673], [8.318, 7.751, 8.28], [5.711, 8.766, 7.965], [4.569, 10.252, 3.077], [0.959, 5.782, 2.348], [0.847, 6.884, 4.738], [10.606, 1.578, 3.937]], "Si": [[0.15, 0.535, 5.18], [4.726, 1.007, 2.269], [8.197, 5.224, 4.085], [4.821, 8.641, 9.442], [2.156, 3.689, 7.195], [4.087, 3.805, 3.433], [0.992, 6.136, 6.165], [0.111, 6.827, 3.259], [1.384, 4.246, 2.085], [6.197, 4.821, 1.658], [3.253, 0.543, 10.256], [7.304, 2.503, 7.186], [7.841, 10.561, 5.385], [7.416, 9.016, 7.964], [4.759, 9.526, 6.602], [5.695, 9.302, 3.746], [6.613, 7.713, 1.206], [10.308, 2.052, 7.852], [9.652, 2.748, 3.329], [7.362, 2.142, 1.29], [5.836, 5.005, 5.855]]}}, "structure_relaxed_by_dft": {"cubic_cell_side_angstrom": 10.628, "positions_angstrom": {"Al": [[0.443, 9.716, 9.525], [10.045, 7.526, 8.355], [2.337, 3.433, 9.68], [3.587, 6.325, 7.842], [9.803, 8.384, 0.9], [4.536, 1.774, 7.727], [8.803, 0.433, 9.941], [1.736, 8.93, 6.607]], "O": [[3.303, 2.663, 6.8], [7.086, 5.824, 5.155], [0.457, 8.973, 7.837], [4.718, 4.429, 4.764], [3.397, 1.967, 9.35], [9.099, 3.897, 4.412], [1.852, 10.494, 10.095], [8.29, 1.828, 0.063], [4.567, 2.26, 3.263], [5.832, 8.534, 0.045], [0.04, 8.157, 2.393], [4.661, 4.685, 2.184], [2.799, 4.682, 8.397], [1.466, 4.57, 6.042], [10.413, 6.259, 7.219], [6.24, 6.179, 0.819], [3.589, 1.005, 1.129], [10.222, 0.801, 8.873], [4.326, 10.182, 9.565], [6.697, 3.782, 6.424], [7.45, 9.394, 6.431], [6.146, 2.19, 8.246], [7.013, 10.231, 4.061], [10.616, 3.406, 2.231], [6.203, 1.042, 1.56], [8.287, 2.205, 2.634], [1.007, 3.05, 8.311], [6.569, 3.506, 0.846], [9.415, 10.301, 5.16], [9.846, 10.016, 0.227], [2.227, 6.998, 6.811], [3.883, 7.378, 9.197], [6.055, 8.112, 2.696], [0.237, 1.574, 6.442], [1.335, 10.082, 5.345], [7.259, 4.863, 2.836], [3.337, 9.184, 7.139], [5.116, 8.79, 5.188], [7.664, 10.266, 8.937], [10.627, 7.866, 10.0], [7.608, 1.385, 6.026], [8.171, 7.931, 1.096], [1.933, 3.945, 0.594], [8.844, 2.768, 7.807], [9.215, 6.377, 3.651], [2.474, 3.839, 3.236], [4.966, 5.836, 6.916], [4.968, 0.45, 6.68], [8.321, 7.765, 8.316], [5.715, 8.763, 7.97], [4.592, 10.252, 3.079], [0.948, 5.766, 2.361], [0.817, 6.886, 4.745], [10.581, 1.583, 3.957]], "Si": [[0.149, 0.526, 5.178], [4.749, 1.005, 2.265], [8.177, 5.237, 4.087], [4.826, 8.641, 9.444], [2.161, 3.682, 7.171], [4.088, 3.802, 3.411], [0.976, 6.135, 6.167], [0.097, 6.825, 3.257], [1.37, 4.231, 2.095], [6.181, 4.827, 1.662], [3.257, 0.544, 10.257], [7.314, 2.508, 7.18], [7.856, 10.553, 5.397], [7.431, 9.028, 7.985], [4.785, 9.515, 6.602], [5.717, 9.301, 3.746], [6.62, 7.706, 1.204], [10.293, 2.041, 7.852], [9.635, 2.755, 3.338], [7.362, 2.157, 1.29], [5.828, 5.006, 5.835]]}}, "run_times": ["a learned potential's quench at 7 K/ps in LAMMPS, 4 melts to a run, 4 runs (399 atoms): 3,717 to 4,212 s each on 4 vCPUs (AMD EPYC).", "a learned potential's quench of 6 small cells in LAMMPS (83 atoms): 303 s on 4 vCPUs (AMD EPYC).", "r²SCAN relaxation, 6 runs (78 to 83 atoms): 21 to 56 s each on 16 vCPUs (AMD EPYC, Intel Xeon).", "r²SCAN single point, 6 runs (78 to 83 atoms): 6 to 12 s each on 16 vCPUs (AMD EPYC, Intel Xeon).", "HSE06 single point, 6 runs (78 to 83 atoms): 12 to 33 s each on 16 vCPUs (AMD EPYC, Intel Xeon)."]}